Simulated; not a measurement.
{"formula": "RaPdF6", "space_group": "R-3m", "property": "effective masses", "method": {"name": "r²SCAN without spin–orbit coupling or phonons, as the bare bands' conductivity masses, averaged over each edge's carriers at 300 K", "program": "The DFT code and BoltzTraP2 26.3.1"}, "notes": ["A carrier's mass is the harmonic mean over directions.", "The distance to the next band is the least at one k-point, among the states within 0.1 eV of the edge.", "Spin–orbit coupling on its heavy atoms can change the masses markedly.", "Coordinates of k are in the reciprocal axes of the conventional cell.", "The remaining notes are on the crystal's structure and ground state.", "Rough estimates, from structures that learned potentials relaxed, put some other structures of this formula higher, and DFT didn't calculate them.", "Nearly all the compounds of Ra from which the hull is built are copies of like elements' compounds, so a missing competing phase is likelier than usual.", "In our tests on compounds of Rh, Ir, Pd, Pt or Au with oxygen or a halogen, the gap in r²SCAN was typically 30 to 50% narrower than HSE06's, which may itself be too wide."], "caution": "Some of these results are doubtful; see the notes after them.", "structure": {"cell": {"a": 7.601, "c": 7.336}, "sites": [["Ra", "3a", 0, 0, 0], ["Pd", "3b", 0, 0, 0.5], ["F", "18h", 0.1154, 0.8846, 0.6591]], "relaxed_in": "r²SCAN", "starting_structure": "a guess, made by putting other elements into another crystal's structure, with its cell estimated from like compounds, by learned potentials and a fit to DFT's volumes"}, "values": {"electron_mass_mₑ": 3.0, "electron_masses_by_direction_mₑ": {"in the ab plane": 3.2, "along c": 2.7}, "electron_density_of_states_mass_mₑ": 10, "effective_density_of_conduction_states_at_300_K_per_cm3": 8.1e+20, "conduction_bottom_at": "Γ", "distance_to_the_next_conduction_band_eV": 0.0, "hole_mass_mₑ": 6.9, "hole_masses_by_direction_mₑ": {"in the ab plane": 5.6, "along c": 12}, "hole_density_of_states_mass_mₑ": 13, "effective_density_of_valence_states_at_300_K_per_cm3": 1.2e+21, "valence_top_at": "zone-boundary point k = (0.5, 0.5, 0)", "distance_to_the_next_valence_band_eV": 0.04}, "ground_state": {"method": "r²SCAN", "program": "dft", "energy_above_hull_meV_per_atom": 0, "magnetic_order": "none"}, "notes_on_the_results": {"notes": ["Two bands meet at the conduction bottom, to within 5 meV.", "The gap of these bands, 2.58 eV, is well under HSE06's with spin–orbit coupling, 4.34, so their edges may be other states than the real ones, or have other shapes."], "on_the_method": {"known_error": "We have no test on bands as narrow as its holes', whose masses depend strongly on the functional, and whose real carriers often hop as small polarons."}}, "run_times": {"this_property": ["r²SCAN single point with band energies (8 atoms, 108 k-points, bands at 65 k-points): 12 s on 4 vCPUs (Intel Xeon).", "r²SCAN single point with band energies, 4 runs (8 atoms, 108 k-points): from 6 s to 11 s (both of those: bands at 320 k-points) on 16 vCPUs, summing to 33 s.", "BoltzTraP2, band interpolation and Boltzmann transport (8 atoms, 5 bands, 578 irreducible k-points): 10 s on 4 vCPUs (AMD EPYC).", "Together these used 10 vCPU-minutes."]}}